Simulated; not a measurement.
{"formula": "Ca4Bi2O9", "space_group": "P2_1/c", "property": "effective masses", "method": {"name": "r²SCAN without spin–orbit coupling or phonons, as the bare bands' conductivity masses, averaged over each edge's carriers at 300 K", "program": "The DFT code and BoltzTraP2 26.3.1", "known_error": "We have no test on bands as narrow as its holes', whose masses depend strongly on the functional, and whose real carriers often hop as small polarons, while in our tests the electrons' masses of 12 semiconductors were 8% off HSE06's."}, "notes": ["A carrier's mass is the harmonic mean over directions.", "The distance to the next band is the least at one k-point, among the states within 0.1 eV of the edge.", "Spin–orbit coupling on its heavy atoms can change the masses markedly.", "Values are capped at 50 mₑ. A heavier mass is only rough, and the interpolation's noise can make it far too light.", "Coordinates of k are in the reciprocal axes of the conventional cell.", "The remaining notes are on the crystal's structure and ground state.", "The gap in r²SCAN is typically 20 to 30% too narrow, by our tests."], "values": {"electron_mass_mₑ": 0.9, "electron_masses_by_direction_mₑ": {"along b": 0.63, "along a": 0.95, "normal to the ab plane": 1.4}, "electron_density_of_states_mass_mₑ": 0.85, "effective_density_of_conduction_states_at_300_K_per_cm3": 2e+19, "conduction_bottom_at": "Γ", "distance_to_the_next_conduction_band_eV": 0.0, "hole_mass_mₑ": 5.6, "hole_masses_by_direction_mₑ": {"along a": 2.8, "along b": 5.5, "normal to the ab plane": "over 50"}, "hole_density_of_states_mass_mₑ": 6.4, "effective_density_of_valence_states_at_300_K_per_cm3": 4.1e+20, "valence_top_at": "zone-boundary point k = (0.5, 0, 0)", "distance_to_the_next_valence_band_eV": 0.0}, "structure": {"cell": {"a": 8.156, "b": 5.914, "c": 18.816, "beta": 115}, "sites": [["Ca", "4e", 0.0617, 0.0606, 0.8251], ["Ca", "4e", 0.1614, 0.5005, 0.1686], ["Ca", "4e", 0.2386, 0.5554, 0.0077], ["Ca", "4e", 0.4057, 0.057, 0.1671], ["Bi", "2a", 0, 0, 0], ["Bi", "2b", 0.5, 0, 0], ["Bi", "4e", 0.3323, 0.5073, 0.8366], ["O", "4e", 0.0989, 0.1992, 0.556], ["O", "4e", 0.1502, 0.0676, 0.3818], ["O", "4e", 0.1519, 0.6695, 0.6023], ["O", "4e", 0.1852, 0.1852, 0.2388], ["O", "4e", 0.2025, 0.7029, 0.2782], ["O", "4e", 0.2166, 0.5561, 0.4579], ["O", "4e", 0.465, 0.0535, 0.7008], ["O", "4e", 0.4865, 0.2059, 0.9041], ["O", "4e", 0.4837, 0.2104, 0.563]], "relaxed_in": "r²SCAN", "starting_structure": "a guess, made by putting other elements into another crystal's structure, and relaxing or resizing it with learned potentials"}, "ground_state": {"method": "r²SCAN", "program": "dft", "energy_above_hull_meV_per_atom": 0, "magnetic_order": "none"}, "notes_on_the_results": {"notes": ["Holes, whose edge lies at the zone-boundary point k = (0.5, 0, 0): 2.84 mₑ along a, 5.50 along b and 160 normal to the ab plane, with a harmonic mean of 5.56. Their density-of-states mass, with all bands and valleys, is 6.41 mₑ. Two bands meet at the edge, to within 5 meV."]}, "run_times": {"this_property": ["r²SCAN single point with band energies, 7 runs (60 atoms, 12 k-points): from 10 s (bands at 1 k-point) to 3.6 min (bands at 320 k-points) on 16 vCPUs (AMD EPYC), summing to 11 min.", "BoltzTraP2, band interpolation and Boltzmann transport (60 atoms, 20 bands, 340 irreducible k-points): 13 s on 4 vCPUs (AMD EPYC).", "Together these used 3.0 vCPU-hours."]}}